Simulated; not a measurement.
{"formula": "RbRa2IO6", "space_group": "R-3", "property": "Bader charges", "method": {"name": "r²SCAN, with Bader's analysis of the density", "program": "our DFT code", "known_error": "In our tests on over 100 crystals, our DFT code's and VASP's mean charges of an element differed by 0.01 e in the median, and by about 0.3 e at most, in perchlorates, where our DFT code's match a calculation with all the electrons."}, "notes": ["A Bader charge is not an oxidation state: in a salt it's usually smaller, and in an alloy it also counts how the atoms share the space.", "Our own script averages the atoms' charges, and gives any maximum of the density on a bond between two like atoms of a non-metal or metalloid to those atoms.", "The values leave out spin–orbit coupling.", "The remaining notes are on the crystal's structure and ground state.", "Nearly all the compounds of Ra from which the hull is built are copies of like elements' compounds, so a missing competing phase is likelier than usual.", "The gap in r²SCAN is typically 20 to 30% too narrow, by our tests."], "values": {"mean_charges_e": {"Rb": 0.84, "Ra": 1.66, "I": 3.6, "O": -1.3}, "mean_basin_volumes_Å3": {"Rb": 21.1, "Ra": 28.7, "I": 8.4, "O": 15.1}}, "structure": {"cell": {"a": 6.414, "c": 14.976}, "sites": [["Rb", "3a", 0, 0, 0], ["Ra", "6c", 0, 0, 0.2529], ["I", "3b", 0, 0, 0.5], ["O", "18f", 0.0695, 0.2675, 0.573]], "relaxed_in": "r²SCAN", "starting_structure": "a guess, made by putting other elements into another crystal's structure, with its cell estimated from like compounds, by learned potentials and a fit to DFT's volumes"}, "ground_state": {"method": "r²SCAN", "program": "our DFT code", "energy_above_hull_meV_per_atom": 0, "magnetic_order": "none"}, "run_times": {"this_property": ["Our DFT code, r²SCAN single point with Bader charges (10 atoms, 6×6×6 k-mesh): 22 s on 4 vCPUs (Intel Xeon)."]}}